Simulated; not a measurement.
{"reaction": "W((CH3)3CN)2(N(CH3)2)2 + Si2H6 → W((CH3)3CN)2(N(CH3)2)(SiH3) + SiH3N(CH3)2", "what": "Silylation in the gas: N(CH3)2 on W changes places with SiH3 on the Si of Si2H6.", "abbreviations": {"(CH3)3CN": "tert-butylimido, bound by N"}, "about": "One reaction of two uncharged molecules in the gas. The first is a precursor for atomic layer or chemical vapour deposition, a fragment of one or the product of its earlier exchanges, and the other a co-reactant, etchant, by-product or radical that it may meet. Such reactions run where doses overlap, and are only analogues of those on a surface. The reaction was listed by rule, so the same pair may react faster in another way, and its molecules may never have been made. Each is taken as a monomer, though some, such as BH3 and many of Al's, dimerise. Formulas show which atoms are joined, and no multiple bonds.", "method": {"program": "PySCF 2.15.1, in Gaussian basis sets with density fitting. Elements beyond Kr have scalar-relativistic core potentials, and lighter ones no relativity.", "search": "The learned potential OrbMol-v2 searched each molecule's shapes, conformers and spins. It sought the path from random guesses with the bonds half made, and by drawing the free molecules together, and followed each saddle down on both sides. Isomers of one complex are taken to interconvert freely.", "structures": "The lowest few forms of each molecule and the lowest path's saddles were relaxed in ωB97X-D3(BJ), in def2-TZVP with def2-SVP on C and H. So were that path's intermediates, and the reactants' complex and the deepest one where the potential binds them by over 34 kJ/mol, in one whole spin. That functional also gave the harmonic vibrations (by finite differences), the dipoles, the Mayer bond orders and the Hirshfeld charges, whose free atoms are spherical, spin-restricted Hartree–Fock ones.", "energies": "Single points on those structures in def2-TZVPD, with no counterpoise correction. ωB97M-V is the main method, and each molecule has the spin that is lowest in it. Open shells are unrestricted, and so is a singlet saddle, pair's complex or molecule with a partly filled d shell, where ωB97X-D3(BJ) finds that lower. Those states were tested for stability only in that functional, from which the others start. The d⁰ molecules of Cr, Ru and Os were tested too, unless a doubt says otherwise, but are taken as open shells only where all four functionals prefer that by 8 kJ/mol or more, since exact exchange favours it. Other singlet molecules are restricted and untested. r²SCAN has no exact exchange, and usually puts barriers too low. Spin–orbit coupling is left out, but for the levels of free O, OH and halogen atoms, which are from separate first-order PBE0 runs in our DFT code.", "thermal_terms": "Ideal gases at 1 bar, of rigid rotors with unscaled harmonic vibrations, each in one conformer. The entropy of modes under about 100 cm⁻¹ is damped by Grimme's formula. All the methods share these terms.", "rates": "Transition-state theory from the free reactants over each saddle, with Eckart's tunnelling. That is in series with their meeting, as hard spheres 5 Å across, and with the products' parting, by detailed balance with such a meeting (or for a single product, with its falling apart at kT/h). They're forward rates, in the limit of high pressure, with any complex in a steady state. An error of 10 kJ/mol changes one eightfold at 300 °C. The shared entropies' error can be tenfold too, and isn't in the spread."}, "known_errors": ["Against measurements on small molecules, ωB97M-V missed three of our five marks. Its reaction enthalpies are off by 7 kJ/mol on average (8%) in 27 cases with no transition metal, which passed, and by 20 (24%) in 14 with one, which missed. Its 16 rates of abstraction are off threefold on average, which passed. Its 12 other rates are off twentyfold, and their changes between like cases by 106%, which missed. The worst are its only two of transition metals: Ti(NMe2)4 with NH3 is ten million times too slow, for no known reason, and Fe(CO)4 with H2, which changes spin, 20,000 times too fast. Its 20 activation energies are off by 7 kJ/mol (42%), which missed. In that order CCSD(T), which lacks that Ti case, is off by 6%, 16%, elevenfold, eightfold and 21%. Four more cases have no calculated rate. Nearly all the rates are of silanes and germanes, and none is of Mo, W, Ru, Rh or Ir, nor of an exchange between centres, a silylation, an addition to an oxo or a transfer of O.", "In 47 random cases with a rate, most of them small, a separate search from other random starts gave one over ten times higher in 1 (2%), by 300,000 times, and over ten times lower in 2.", "DFT refines only the potential's lowest saddle for a stage, unless that fails. "], "molecules": {"W((CH3)3CN)2(N(CH3)2)2": {"spin": "singlet", "reacting_bonds": ["W–N 1.97 Å, order 1.06"], "charges_e": ["W +0.65"], "dipole_D": 0.29, "symmetry_number": 2}, "Si2H6": {"spin": "singlet", "reacting_bonds": ["Si–Si 2.33 Å, order 0.95"], "charges_e": ["Si +0.20"], "dipole_D": 0.0, "symmetry_number": 6}, "W((CH3)3CN)2(N(CH3)2)(SiH3)": {"spin": "singlet", "reacting_bonds": ["W–Si 2.54 Å, order 1.00"], "charges_e": ["W +0.50"], "dipole_D": 2.73, "symmetry_number": 1}, "SiH3N(CH3)2": {"spin": "singlet", "reacting_bonds": ["Si–N 1.72 Å, order 1.11"], "charges_e": ["Si +0.34"], "dipole_D": 1.06, "symmetry_number": 1}}, "reaction_enthalpy_at_298_K_kJ_mol": {"ωB97M-V": -12.5, "PW6B95-D3(BJ)": -5.3, "PBE0-D3(BJ)": -0.6, "r²SCAN-D4": 3.4, "range": "15.9 kJ/mol, of values near zero", "signs": "differ"}, "of_which_zero_point_kJ_mol": 4.9, "reaction_entropy_at_298_K_J_mol_K": 17.3, "ωB97M-V_reaction_free_energy_at_1_bar_kJ_mol": {"100 °C": -19.2, "200 °C": -21.2, "300 °C": -23.2, "400 °C": -25.2}, "paths": [{"whole_spin": "singlet", "tries": 224, "path": "The lowest found. A lower one may exist.", "stages": [{"imaginary_mode_cm-1": "103i", "enthalpy_over_the_free_reactants_at_298_K_kJ_mol": {"ωB97M-V": 73.5, "PW6B95-D3(BJ)": 58.2, "PBE0-D3(BJ)": 64.4, "r²SCAN-D4": 72.5, "range": "15.3 kJ/mol, 23% of their mean size", "signs": "agree"}, "of_which_zero_point_kJ_mol": 14.9, "entropy_at_298_K_J_mol_K": -227.7, "parting": ["W–N 2.18 Å, order 0.50", "Si–Si 2.51 Å, order 0.68"], "forming": ["W–Si 2.81 Å, order 0.47", "Si–N 1.93 Å, order 0.64"], "other_bonds_between_the_two": ["W–Si 2.94 Å, order 0.20"], "charge_on_the_first_reactants_atoms_e": 0.19, "structure_Å": "W 0.00 0.00 0.00; C -0.96 3.70 0.32; H -1.05 4.78 0.12; H -0.15 3.54 1.05; H -1.90 3.35 0.77; C -0.67 2.92 -0.97; C -1.84 3.08 -1.96; H -1.65 2.52 -2.89; H -2.77 2.68 -1.52; H -2.00 4.14 -2.21; C 0.63 3.42 -1.61; H 0.87 2.84 -2.51; H 0.55 4.48 -1.89; H 1.47 3.32 -0.90; N -0.55 1.53 -0.64; C 2.97 1.71 1.56; H 2.38 2.50 1.07; H 2.48 1.46 2.51; H 3.98 2.10 1.77; C 3.04 0.47 0.65; C 3.67 0.83 -0.70; H 4.70 1.21 -0.56; H 3.72 -0.05 -1.35; H 3.08 1.61 -1.21; C 3.84 -0.64 1.33; H 3.86 -1.54 0.70; H 4.88 -0.32 1.52; H 3.38 -0.92 2.29; N 1.69 0.00 0.42; C 0.49 -0.18 -3.08; H -0.22 0.65 -3.16; H 1.51 0.24 -2.98; H 0.45 -0.78 -4.01; N 0.16 -1.01 -1.92; C 1.05 -2.18 -1.88; H 0.93 -2.79 -2.79; H 2.10 -1.86 -1.79; H 0.83 -2.81 -1.01; C -0.28 -0.44 3.02; H 0.74 -0.81 2.85; H -0.23 0.41 3.74; H -0.86 -1.25 3.51; N -0.89 -0.02 1.78; C -2.23 0.50 1.96; H -2.70 0.71 0.99; H -2.21 1.44 2.54; H -2.87 -0.22 2.50; Si -1.69 -1.55 -1.85; H -2.14 -0.22 -2.36; H -3.03 -2.02 -1.30; H -1.50 -2.59 -2.90; Si -1.33 -2.44 0.47; H -1.47 -3.76 -0.23; H -2.54 -2.24 1.30; H -0.12 -2.66 1.33"}]}], "rates": {"°C": [100, 200, 300, 400], "log10_rate_constant_cm3_per_molecule_and_s": {"ωB97M-V": [-28.5, -26.0, -24.4, -23.2], "PW6B95-D3(BJ)": [-26.4, -24.3, -23.0, -22.0], "PBE0-D3(BJ)": [-27.2, -25.0, -23.5, -22.5], "r²SCAN-D4": [-28.4, -25.9, -24.3, -23.1], "range": [2.1, 1.7, 1.4, 1.2]}, "ωB97M-V_log10_chance_per_collision": [-19.0, -16.6, -14.9, -13.8], "ωB97M-V_limited_at_300_°C_by": "a saddle", "ωB97M-V_tunnelling_factor_at_the_highest_saddle": [1.0, 1.0, 1.0, 1.0]}, "run_times": ["search over shapes, conformers and spins, with the learned potential OrbMol-v2, 2 runs (42 to 47 atoms): 169 to 465 s each on 16 vCPUs (AMD EPYC).", "ωB97X-D3(BJ) relaxations and vibrations, and single points in four functionals, in PySCF, 2 runs (42 to 47 atoms): 8,261 to 10,201 s each on 32 vCPUs (AMD EPYC, Intel Xeon).", "search over shapes, conformers and spins, with the learned potential OrbMol-v2, 2 runs (8 to 13 atoms): 16 to 20 s each on 4 vCPUs (AMD EPYC, Intel Xeon).", "ωB97X-D3(BJ) relaxations and vibrations, and single points in four functionals, in PySCF, 2 runs (8 to 13 atoms): 60 to 245 s each on 4 vCPUs (AMD EPYC).", "search for a reaction's path, with the learned potential OrbMol-v2 (55 atoms): 4,831 s on 16 vCPUs (AMD EPYC).", "ωB97X-D3(BJ) saddle search and vibrations, and single points in four functionals, in PySCF (55 atoms): 18,939 s on 32 vCPUs (AMD EPYC).", "search for a reaction's path, with the learned potential OrbMol-v2 (55 atoms): 3,717 s on 32 vCPUs (AMD EPYC)."]}